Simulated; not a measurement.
{"formula": "PtSc7Br12", "space_group": "R-3", "property": "Bader charges", "method": {"name": "r²SCAN+rVV10, with Bader's analysis of the density", "program": "our DFT code", "known_error": "In our tests on over 100 crystals, our DFT code's and VASP's mean charges of an element differed by 0.01 e in the median, and by about 0.3 e at most, in perchlorates, where our DFT code's match a calculation with all the electrons."}, "notes": ["Sites are numbered by element in the order of the structure's list, and are given only where an element's atoms differ by 0.05 e or more.", "A Bader charge is not an oxidation state: in a salt it's usually smaller, and in an alloy it also counts how the atoms share the space.", "Our own script averages the atoms' charges, and gives any maximum of the density on a bond between two like atoms of a non-metal or metalloid to those atoms.", "The values leave out spin–orbit coupling.", "The remaining notes are on the crystal's structure and ground state.", "Without a U, the gap in r²SCAN+rVV10 of a compound with moments on an open d shell can be several times too narrow.", "r²SCAN+rVV10 can choose the wrong magnetic order, or give one to a crystal that really has none."], "caution": "The crystal's structure or ground state is in some doubt; see the notes after the results.", "values": {"mean_charges_e": {"Pt": -2.91, "Sc": 1.69, "Br": -0.74}, "charges_of_unlike_sites_e": {"Sc1": 1.62, "Sc2": 1.7}, "mean_basin_volumes_Å3": {"Pt": 34.3, "Sc": 11.4, "Br": 34.7}}, "structure": {"cell": {"a": 13.921, "c": 9.49}, "sites": [["Pt", "3a", 0, 0, 0], ["Sc", "3b", 0, 0, 0.5], ["Sc", "18f", 0.0468, 0.1669, 0.8459], ["Br", "18f", 0.0216, 0.5862, 0.6604], ["Br", "18f", 0.0515, 0.1809, 0.3377]], "relaxed_in": "r²SCAN+rVV10", "starting_structure": "a guess, made by putting other elements into another crystal's structure, and relaxing or resizing it with learned potentials"}, "ground_state": {"method": "r²SCAN+rVV10", "program": "our DFT code", "energy_above_hull_meV_per_atom": 0, "magnetic_order": "ferromagnetic", "kind_of_order_is_decided_in_this_method": false}, "notes_on_the_results": {"notes": ["The remaining notes are on the crystal's structure and ground state.", "The magnetic order is undecided, since the lowest states are too close to rank with confidence. The spins lie 8.6 Å or more apart and hardly couple, so they would be paramagnetic at all but the lowest temperatures."]}, "run_times": {"this_property": ["Our DFT code, r²SCAN+rVV10 single point with Bader charges (20 atoms, 128 k-points, spin-polarised): 38 s on 16 vCPUs (AMD EPYC)."]}}